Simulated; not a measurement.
{"property": "segregation of a dopant, solute or vacancy to a planar fault", "host": "BN", "host_structure": "zinc-blende", "fault": "coherent twin boundary on (1 1 1)", "guest": "S on a site of N, at a charge of +1", "series": ["Guests on sites of N at the coherent twin boundary on (1 1 1) in zinc-blende BN"], "definition": "A segregation energy is that of the cell with the guest at a site, less that with it at the reference, 7.6 Å from the fault's middle. A negative one means that the fault binds the guest. The twin is a rotated one, which keeps the crystal's polarity. The cell has a uniform background of opposite charge, and no free carriers. The record is for this charge alone, which needn't be the stable one. The fault is polar: in r²SCAN an electron's potential energy steps by +0.04 eV across it, as the height rises towards the cation face. So a positive guest lies 0.040 eV higher anywhere below the fault, until free carriers screen the step. Its energies are shifted to count from the crystal on the other side, with the repeated cell's own field taken out. Every method takes r²SCAN's step, so they agree more than they otherwise would.", "method": "r²SCAN, with plane waves and PAW, in a fixed periodic cell of 384 sites, in which the faults lie 17 Å apart and the guest 8.8 Å from its images. The learned potential PET-MAD, which knows no charge, relaxed 24 starts, with the guest or its neighbours pushed off each site. r²SCAN relaxed every atom, from each ideal site, shaken and without symmetry. The plane waves faded out smoothly about a cutoff of 510 eV, with Gaussian smearing of 0.01 eV, and energies are taken to zero width. The k-mesh was 3×3×1, shifted off Γ. The DFT code's search for lower electronic states ran on each final structure, and included magnetic ones. HSE06 and PBEsol repeated the main sites as single points on r²SCAN's structures, at 480 and 480 eV. The structures were scaled by 0.999 for PBEsol, which brings the pure host to that functional's own volume. There is no spin–orbit coupling, and no vibration or temperature. Neighbours are listed out to 1.91 Å, or to 1.22 times the nearest one's distance if that is more.", "known_errors": "No segregation energy has been checked against a measurement. Wider or longer cells moved ten guests' energies by 0.003 eV (3%) on average, and at most by 0.019. A search with about three times the starts, and harder shakes, changed one of 32 cases drawn at random by over 0.01 eV: an interstitial H, by 0.08. None of those guests had a lone pair.", "segregation_energy_on_the_site_nearest_the_fault's_middle_eV": {"r2SCAN": -0.102, "HSE06": -0.096, "PBEsol": -0.104}, "agreement": "The methods agree on the sign. They span 0.008, or 8% of their mean size.", "sites": [{"height_ang": 0.79, "segregation_energy_eV": {"r2SCAN": -0.102, "HSE06": -0.096, "PBEsol": -0.104}, "r2SCAN": {"without_the_guest": {"stacking": "hexagonal", "neighbours_ang": "3 B at 1.564, 1 B at 1.576", "bader_charge_e": -2.26}, "neighbours_ang": "3 B at 1.786, 1 B at 1.804", "move_off_the_site_ang": 0.01, "bader_charge_e": -1.46, "gap_on_a_mesh_that_misses_the_band_edges_eV": 4.64}}, {"height_ang": -1.31, "segregation_energy_eV": {"r2SCAN": 0.009, "HSE06": 0.013, "PBEsol": 0.004}, "r2SCAN": {"without_the_guest": {"stacking": "cubic", "neighbours_ang": "4 B at 1.564", "bader_charge_e": -2.27}, "neighbours_ang": "4 B at 1.787", "move_off_the_site_ang": 0.01, "bader_charge_e": -1.48, "gap_on_a_mesh_that_misses_the_band_edges_eV": 4.51}}, {"height_ang": 2.87, "segregation_energy_eV": {"r2SCAN": -0.023}, "r2SCAN": {"without_the_guest": {"stacking": "cubic", "neighbours_ang": "4 B at 1.563", "bader_charge_e": -2.26}, "neighbours_ang": "3 B at 1.784, 1 B at 1.791", "move_off_the_site_ang": 0.01, "bader_charge_e": -1.47, "gap_on_a_mesh_that_misses_the_band_edges_eV": 4.48}}, {"height_ang": -3.4, "segregation_energy_eV": {"r2SCAN": 0.038}, "r2SCAN": {"without_the_guest": {"stacking": "cubic", "neighbours_ang": "4 B at 1.563", "bader_charge_e": -2.26}, "neighbours_ang": "3 B at 1.784, 1 B at 1.790", "move_off_the_site_ang": 0.01, "bader_charge_e": -1.47, "gap_on_a_mesh_that_misses_the_band_edges_eV": 4.36}}, {"height_ang": 7.04, "segregation_energy_eV": {"r2SCAN": 0.0}, "r2SCAN": {"without_the_guest": {"stacking": "cubic", "neighbours_ang": "4 B at 1.563", "bader_charge_e": -2.26}, "neighbours_ang": "3 B at 1.783, 1 B at 1.790", "move_off_the_site_ang": 0.01, "bader_charge_e": -1.47, "gap_on_a_mesh_that_misses_the_band_edges_eV": 4.31}}, {"height_ang": -7.56, "role": "the reference", "stands_at_eV": 0.04, "r2SCAN": {"without_the_guest": {"stacking": "cubic", "neighbours_ang": "4 B at 1.563", "bader_charge_e": -2.26}, "neighbours_ang": "3 B at 1.784, 1 B at 1.790", "move_off_the_site_ang": 0.01, "bader_charge_e": -1.47, "gap_on_a_mesh_that_misses_the_band_edges_eV": 4.3}}], "clean_fault_r2SCAN": {"energy_mJ_per_m2": 93.8, "expansion_along_the_normal_ang": 0.019, "volume_for_each_site_ang3": 5.89}, "perfect_crystal_r2SCAN": {"space_group": "F-43m (216)", "unstrained_cell_to_which_the_indices_refer": {"a_ang": 3.61, "b_ang": 3.61, "c_ang": 3.61, "alpha": 90.0, "beta": 90.0, "gamma": 90.0}, "bulk_modulus_at_fixed_shape_and_sites_GPa": 391, "unstrained_gap_eV": 5.0}, "structures_r2SCAN": {"about": "The atoms are those nearest the guest, in Å from it, with z along the fault's normal.", "cell_ang": [[7.657, -4.421, 0.0], [0.0, 8.842, 0.0], [0.0, 0.0, 33.382]], "at_a_height_of_0.79_ang": ["S 0.000 0.000 0.000", "B -1.455 0.840 0.607", "B 0.000 -1.680 0.607", "B 1.455 0.840 0.607", "B 0.000 0.000 -1.804", "N 1.307 2.242 0.008", "N 2.595 0.011 0.008", "N -1.288 -2.253 0.008", "N 1.288 -2.253 0.008", "N -2.595 0.011 0.008", "N -1.307 2.242 0.008", "N -1.304 0.753 2.128", "N 0.000 -1.506 2.128", "N 1.304 0.753 2.128", "N -1.294 0.747 -2.152", "N 0.000 -1.494 -2.152", "N 1.294 0.747 -2.152"], "at_the_reference": ["S 0.000 0.000 0.000", "B -1.454 -0.839 0.603", "B 1.454 -0.839 0.603", "B 0.000 1.679 0.603", "B 0.000 0.000 -1.790", "N 1.291 2.252 0.008", "N 2.595 -0.008 0.008", "N -1.305 -2.244 0.008", "N 1.305 -2.244 0.008", "N -2.595 -0.008 0.008", "N -1.291 2.252 0.008", "N 1.294 0.747 -2.132", "N 0.000 -1.494 -2.132", "N -1.294 0.747 -2.132", "N -1.305 -0.753 2.126", "N 1.305 -0.753 2.126", "N 0.000 1.506 2.126"]}, "run_times": ["r²SCAN relaxation of the perfect crystal, in the DFT code (2 atoms): 6 s on 8 vCPUs (AMD EPYC).", "r²SCAN relaxation of a fault, with single points of it and of the perfect crystal, in the DFT code, 2 runs (32 to 68 atoms): 139 to 460 s each on 16 vCPUs (Intel Xeon).", "a search of a guest's sites and forms on the learned potential PET-MAD (384 atoms): 519 s on 16 vCPUs (AMD EPYC).", "r²SCAN runs of the wide cell without a guest, in the DFT code, 2 runs (384 atoms): 42 to 224 s each on 16 vCPUs (AMD EPYC, Intel Xeon).", "r²SCAN relaxation and single point of a guest at one site, in the DFT code, 6 runs (384 atoms): 515 to 1,146 s each on 16 vCPUs (AMD EPYC, Intel Xeon).", "HSE06 single points on r²SCAN's structures, in the DFT code (384 atoms): 95 s on one H100.", "PBEsol search for the perfect crystal's volume, in the DFT code (2 atoms): 4 s on 8 vCPUs (AMD EPYC).", "PBEsol single points on r²SCAN's structures, in the DFT code, 3 runs (384 atoms): 260 to 374 s each on 16 vCPUs (AMD EPYC, AMD EPYC 9755, Intel Xeon)."]}